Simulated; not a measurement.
{"formula": "Ra2SrOsO6", "space_group": "I4/m", "property": "magnetic ordering temperature, exchange couplings and magnons", "method": {"name": "r²SCAN linear response, with a classical Monte Carlo", "program": "The DFT code and UppASD 6.0.2"}, "notes": ["These values belong to the calculated collinear order, which may well not be the real one, and another order would have others.", "The spins are turned slightly, with all the electrons free to relax, and the energy is mapped on E = −Σ J e·e over pairs of unit vectors, so a positive J favours parallel spins.", "The model leaves out anisotropy, which can hold a collinear order against a small gain.", "The Curie–Weiss temperature is much rougher than an ordering temperature, and can have the wrong sign where couplings compete.", "A coupling's neighbours are the number of such pairs that an atom of its first site has, on average.", "The values leave out spin–orbit coupling.", "The remaining notes are on the crystal's structure and ground state.", "Nearly all the compounds of Ra from which the hull is built are copies of like elements' compounds, so a missing competing phase is likelier than usual.", "Without a U, r²SCAN can turn an insulating oxide or halide with moments into a metal.", "The magnetic orders were compared without spin–orbit coupling, which is strong on Os, and can change which is lowest.", "r²SCAN can give a metal moments that are too large, or that the real one lacks, and can choose the wrong order."], "caution": "Some of these results are doubtful; see the notes after them.", "structure": {"cell": {"a": 6.116, "c": 8.649}, "sites": [["Ra", "4d", 0, 0.5, 0.25], ["Sr", "2a", 0, 0, 0], ["Os", "2b", 0, 0, 0.5], ["O", "4e", 0, 0, 0.2778], ["O", "8h", 0.2754, 0.2801, 0]], "relaxed_in": "r²SCAN", "starting_structure": "a guess, made by putting other elements into another crystal's structure, with its cell estimated from like compounds, by learned potentials and a fit to DFT's volumes"}, "values": {"neel_temperature_K": null, "mean_field_temperature_K": null, "curie_weiss_temperature_K": 30, "model_keeps_the_order": false, "magnon_bandwidth_meV": null, "mean_spins_with_what_they_induce_μB": {"Os": 1.92}, "chief_couplings": [{"pair": "Os–Os", "distance_Å": 6.12, "neighbours": 6, "spins": "parallel", "J_meV": 3.07}, {"pair": "Os–Os", "distance_Å": 6.12, "neighbours": 6, "spins": "opposed", "J_meV": -0.8}, {"pair": "Os–Os", "distance_Å": 8.65, "neighbours": 6, "spins": "opposed", "J_meV": -0.4}, {"pair": "Os–Os", "distance_Å": 10.59, "neighbours": 6, "spins": "parallel", "J_meV": -0.34}, {"pair": "Os–Os", "distance_Å": 10.59, "neighbours": 12, "spins": "opposed", "J_meV": 0.12}, {"pair": "Os–Os", "distance_Å": 10.59, "neighbours": 6, "spins": "parallel", "J_meV": 0.01}, {"pair": "Os–Os", "distance_Å": 12.23, "neighbours": 6, "spins": "parallel", "J_meV": -0.43}, {"pair": "Os–Os", "distance_Å": 12.23, "neighbours": 6, "spins": "parallel", "J_meV": -0.08}, {"pair": "Os–Os", "distance_Å": 13.68, "neighbours": 12, "spins": "opposed", "J_meV": -0.1}, {"pair": "Os–Os", "distance_Å": 13.68, "neighbours": 12, "spins": "parallel", "J_meV": 0.04}]}, "ground_state": {"method": "r²SCAN", "program": "dft", "energy_above_hull_meV_per_atom": 0, "magnetic_order": "antiferromagnetic"}, "repeats": [{"of": "the spins' linear response", "report": ["It gave no result. No other code that we have gives this response for a metal."]}], "notes_on_the_results": {"notes": ["With all its spins parallel, the crystal lies 7.4 meV per spin above this order in r²SCAN, which is far more than in the model. So its spins don't follow the model, and none of these values can be relied on.", "An oxide or a halide without a gap is often a false metal, whose couplings can be far from the real crystal's.", "In this calculation it is a metal.", "All of one atom's couplings add up to: Os +21.3 meV. In such a sum each counts as positive where it favours this order. The model fades them out between 12 and 24 Å, and each sum is of the faded ones, though the chief couplings are given whole. Pairs that the crystal's symmetry relates have different couplings in this order, which no Heisenberg model on a rigid lattice would give. One cause may be that the order strains the cell, so that the pairs' lengths differ from those listed by up to 0.02 Å. The couplings are therefore averaged for all but the magnons, and then add up to: Os −0.58 meV. In the model, parallel spins lie 4.1 meV per spin below this order, with the structure held.", "Cooled in UppASD, the model ends in a spiral or canted state, 4.3 meV per spin below this order. In that state the Os–Os pairs at 6.12 Å that are opposed in this order have a mean cosine of +0.62, and the Os–Os pairs at 8.65 Å that are opposed in this order have a mean cosine of +0.62.", "In a classical Monte Carlo (UppASD) the cooled state orders at 9.1 K, against 31 K in mean field. Since that state isn't the collinear order that was calculated, neither of its temperatures is given as a value. Couplings from small turns may not hold so far from the calculated order, so they suggest only that turning some spins would lower it.", "The response is on a k-mesh of 256 points, with a smearing of 0.1 eV.", "A metal's distant couplings converge slowly. In our test on 142 metals of up to 16 atoms, by the force theorem, a k-mesh 1.5 times as fine, with the couplings faded out by 36 Å, changed the mean-field temperature by a median 1%. It changed those stiffnesses and magnon speeds that we would give as values by a median 3%, and one in ten by over 14%, and it reversed the order's stability against small turns in 9 of the metals.", "The remaining notes are on the crystal's structure and ground state.", "The crystal's structure is within 0.1 Å of space group Fm-3m.", "In its magnetic order, a distortion strains the crystal by up to 0.2% and shifts atoms by up to 0.02 Å, which is averaged out in the structure that is given.", "Spin–orbit coupling takes the ground state's density of states at the Fermi level from 0.55 to 0.41 per eV per atom."]}, "run_times": {"this_property": ["r²SCAN single point (20 atoms, 60 k-points, spin-polarised, light settings): 22 s on 16 vCPUs (Intel Xeon).", "r²SCAN single point with exchange couplings (20 atoms, 256 k-points, spin-polarised): 6.4 min on 16 vCPUs (Intel Xeon).", "UppASD, classical Heisenberg Monte Carlo temperature scan with the model's ground state and spin waves (2 spins and 368 couplings per cell, supercells of some thousands of spins): 4.4 min on 2 vCPUs (AMD EPYC).", "Together these used 1.9 vCPU-hours."]}}